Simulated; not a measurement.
{"material": "amorphous Si₇₁Mg₂₀Al₉ oxide", "family": "silicate, aluminate and oxynitride glasses", "design": {"Al": 9, "Mg": 20, "Sr": 0, "La": 0, "Y": 0, "Sc": 0, "Ta": 0, "Ti": 0, "nitrogen": 0}, "nominal_atomic_percent": {"Si": 25.77, "Mg": 7.26, "Al": 3.27, "O": 63.7}, "method": "One small cell of this glass, which a learned potential quenched from the melt. r²SCAN in the DFT code relaxed the atoms without spin, in a cell whose volume the potential had set, and HSE06 was run on the result. A gap lies between a cell's highest filled and lowest empty levels at Γ, so tail and defect states count. The formation energy is from the elements' crystals and O₂ and N₂ molecules, with no correction. The quench is many orders of magnitude faster than any real melt's, and the glass has no hydrogen or pores, so a deposited film may be denser or lighter. This composition may crystallise or unmix when it is really melted.", "check_against_measurements": "None of these values has been checked against measurements.", "atoms_in_the_cell": {"Al": 2, "Mg": 6, "O": 51, "Si": 21}, "shows_crystalline_order": false, "formation_energy_ev_per_atom": -2.893, "r2scan_gap_ev": 4.485, "hse06_gap_ev": 5.607, "relaxation": {"converged": true, "steps": 14, "energy_change_ev": -0.173, "largest_force_left_ev_per_angstrom": 0.045}, "structure_from_the_learned_potential": {"cubic_cell_side_angstrom": 10.426, "positions_angstrom": {"Al": [[6.616, 8.322, 6.06], [8.234, 4.533, 8.049]], "Mg": [[0.345, 6.908, 2.288], [4.25, 2.004, 2.498], [7.798, 1.795, 8.755], [8.502, 8.034, 3.9], [6.917, 2.055, 4.558], [9.023, 3.453, 0.4]], "O": [[3.657, 0.006, 9.464], [0.91, 3.792, 4.496], [7.626, 10.028, 1.961], [3.433, 1.251, 4.033], [0.073, 7.327, 0.507], [3.958, 6.561, 2.48], [10.356, 9.903, 5.779], [8.15, 9.777, 9.936], [7.155, 6.934, 5.032], [4.035, 3.854, 2.185], [3.588, 8.259, 0.538], [8.572, 1.498, 5.212], [1.47, 9.063, 9.563], [1.008, 0.137, 3.546], [7.637, 4.447, 3.973], [2.736, 2.704, 6.064], [0.057, 8.158, 3.779], [1.175, 2.339, 2.146], [7.103, 3.202, 7.503], [5.932, 4.662, 5.793], [5.363, 4.556, 10.221], [9.179, 3.423, 8.962], [5.963, 6.908, 0.747], [10.116, 0.252, 1.262], [8.568, 0.18, 7.545], [3.145, 5.336, 9.049], [2.293, 0.094, 1.238], [3.254, 4.918, 4.462], [1.656, 5.089, 2.395], [7.844, 9.375, 5.253], [8.495, 5.219, 6.462], [7.081, 8.463, 7.733], [5.345, 8.914, 2.345], [5.277, 2.087, 5.856], [5.139, 0.797, 0.995], [1.998, 5.174, 6.655], [8.882, 6.473, 2.794], [5.977, 1.116, 3.241], [9.686, 4.001, 2.302], [3.461, 0.087, 6.49], [7.487, 5.66, 9.202], [2.26, 8.72, 5.107], [9.627, 8.302, 8.5], [1.037, 6.639, 8.548], [3.763, 2.594, 9.956], [3.125, 7.606, 7.299], [4.515, 3.755, 7.78], [7.535, 4.755, 1.236], [5.933, 1.312, 8.916], [8.174, 1.757, 0.421], [4.961, 8.55, 5.732]], "Si": [[6.58, 5.549, 0.081], [3.68, 1.44, 5.573], [1.037, 0.692, 2.056], [8.568, 0.257, 0.788], [2.734, 9.535, 10.412], [8.311, 9.195, 8.434], [4.717, 7.642, 1.523], [2.234, 4.124, 5.457], [8.374, 4.993, 2.625], [4.139, 4.063, 9.311], [0.419, 7.801, 9.466], [0.8, 3.737, 2.883], [6.029, 10.385, 2.144], [2.403, 6.215, 7.847], [3.338, 5.097, 2.841], [3.467, 8.851, 6.21], [5.688, 3.396, 6.795], [8.856, 0.104, 5.892], [0.858, 9.314, 4.566], [7.345, 5.356, 5.366], [4.685, 1.196, 9.841]]}}, "structure_relaxed_by_dft": {"cubic_cell_side_angstrom": 10.426, "positions_angstrom": {"Al": [[6.623, 8.34, 6.123], [8.239, 4.558, 7.991]], "Mg": [[0.359, 6.952, 2.28], [4.338, 2.016, 2.601], [7.842, 1.852, 8.747], [8.518, 8.064, 3.944], [6.758, 1.129, 4.936], [9.043, 3.45, 0.401]], "O": [[3.717, 10.41, 9.478], [0.89, 3.802, 4.516], [7.588, 10.036, 1.981], [3.351, 1.392, 4.085], [0.153, 7.349, 0.496], [3.923, 6.52, 2.435], [10.411, 9.864, 5.824], [8.154, 9.682, 10.006], [7.161, 7.007, 5.054], [4.049, 3.823, 2.145], [3.464, 8.238, 0.532], [8.581, 1.504, 5.358], [1.447, 9.136, 9.503], [1.033, 0.115, 3.575], [7.64, 4.662, 3.872], [2.675, 2.756, 6.166], [0.074, 8.145, 3.83], [1.035, 2.333, 2.169], [7.138, 3.196, 7.437], [5.946, 4.673, 5.718], [5.432, 4.477, 10.154], [9.152, 3.482, 8.968], [5.869, 6.886, 0.631], [10.084, 0.142, 1.355], [8.642, 0.147, 7.646], [3.218, 5.357, 9.025], [2.254, 0.127, 1.22], [3.269, 4.847, 4.437], [1.662, 5.06, 2.394], [7.8, 9.503, 5.314], [8.497, 5.254, 6.411], [7.085, 8.457, 7.78], [5.304, 8.847, 2.257], [5.226, 2.031, 5.905], [5.165, 0.846, 1.008], [2.019, 5.26, 6.621], [8.846, 6.639, 2.653], [5.85, 0.885, 3.339], [9.681, 4.131, 2.276], [3.365, 0.117, 6.516], [7.448, 5.727, 9.084], [2.31, 8.697, 5.095], [9.622, 8.228, 8.505], [1.1, 6.656, 8.559], [3.791, 2.582, 9.844], [3.193, 7.647, 7.319], [4.573, 3.804, 7.698], [7.582, 4.835, 1.131], [6.004, 1.266, 8.928], [8.251, 1.718, 0.387], [4.993, 8.699, 5.749]], "Si": [[6.575, 5.569, 10.4], [3.574, 1.491, 5.631], [1.001, 0.679, 2.087], [8.561, 0.217, 0.813], [2.703, 9.572, 10.393], [8.326, 9.151, 8.499], [4.64, 7.596, 1.443], [2.22, 4.151, 5.471], [8.362, 5.149, 2.538], [4.186, 4.052, 9.231], [0.454, 7.826, 9.455], [0.754, 3.755, 2.907], [5.978, 10.318, 2.107], [2.457, 6.246, 7.843], [3.343, 5.042, 2.82], [3.476, 8.893, 6.23], [5.733, 3.401, 6.712], [8.96, 0.125, 6.011], [0.899, 9.297, 4.594], [7.347, 5.396, 5.316], [4.731, 1.204, 9.823]]}}, "run_times": ["a learned potential's quench at 7 K/ps in LAMMPS, 4 melts to a run, 4 runs (397 to 402 atoms): 4,212 to 4,340 s each on 4 vCPUs (AMD EPYC).", "a learned potential's quench of 6 small cells in LAMMPS (80 atoms): 254 s on 4 vCPUs (AMD EPYC).", "r²SCAN relaxation, 6 runs (80 to 82 atoms): 24 to 145 s each on 16 vCPUs (Intel Xeon).", "r²SCAN single point, 6 runs (80 to 82 atoms): 8 to 21 s each on 16 vCPUs (Intel Xeon).", "HSE06 single point, 6 runs (80 to 82 atoms): 18 to 48 s each on 16 vCPUs (Intel Xeon)."]}